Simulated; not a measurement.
{"material": "P4₂/mnm PbO₂(110) on Fd-3m ZnAl₂S₄(100)", "family": "junctions of semiconductors and insulators", "design": {"substrate": "ZnAl2S4", "film": "PbO2", "fit": 1}, "method": "Our DFT code. r²SCAN+rVV10 with PAW at 480 eV and a dipole correction, on two stoichiometric slabs that meet at one interface, in vacuum. A metal's slab is about 12 Å thick, and another's about 18 to 22 Å, or less in the densest crystals. The learned potential PET-MAD, with D3, thins the strained film, relaxes each slab's far face, and searches the placings of a few stored endings. It moves a magnetic metal, and some other magnets, only as a whole, and those thin as a usual metal does. For up to three pairs of endings, DFT then relaxes up to 6 Å on each side of the interface, with the rest of the film rigid, and the same atoms of each slab alone. The values are those of the pair with the highest work of separation less the cost of its two cuts, which is the potential's less what the bare slabs gain in DFT. Band edges are the unstrained bulk crystals' in HSE06, plus spin–orbit shifts from r²SCAN in VASP where an element is as heavy as Cu (in a magnet, only with Se, Br, Te or I). They are lined up by the atoms' potentials in each slab's middle, and followed to the interface along any field there. Where a metal's carriers enter r²SCAN's own bands, they are read just behind the relaxed atoms. The crystals were relaxed once beforehand in VASP's r²SCAN+rVV10, and PET-MAD ranked their faces.", "check_against_measurements": {"summary": "The valence offsets were compared with published measurements on 103 pairs, whatever face was measured, and the conduction offsets on 40, many of them derived from measured gaps. They were 0.91 and 0.93 eV off (root mean square). Half of the valence offsets were within 0.38 eV, but 19 missed by over 1 eV, and the worst by 3.9 eV. Sorted afterwards, those with a face that is said to be made neutral by a partly filled plane, or with a warning of a field, did no better than predicting no change, and those with a gap of over 6 eV were about 1.2 eV off. The work and the dipole are unchecked. About a fifth of the library was added after this comparison: most of its magnets, ordered alloys and semimetals, every crystal of over 24 atoms, and those with Pr, Nd or a noble gas.", "properties": {"valence offset": {"bar": "missed, with a mean error in a change of 0.92 eV, against a bar of 0.35 and 1.76 for predicting no change", "least_change_taken_as_resolved": "0.95 eV"}, "conduction offset": {"bar": "missed, with a mean error in a change of 0.70 eV, against a bar of 0.35 and 1.42 for predicting no change", "least_change_taken_as_resolved": "0.95 eV"}}}, "known_limit": "Our DFT code often warns that a k-mesh, which is shifted off Γ, lacks the crystal's symmetry. For 107 bulk crystals with that warning, the HSE06 gaps were within 0.1 eV of VASP's. Its effect on the slabs is untested.", "no_result": "PbO₂ has no gap in HSE06 with spin–orbit coupling.", "run_times": ["r²SCAN+rVV10 potentials and edges of a bulk crystal in our DFT code, 2 runs (6 to 14 atoms): 11 to 19 s each on 16 vCPUs (Intel Xeon).", "HSE06 band edges of a bulk crystal in our DFT code, 2 runs (6 to 14 atoms): 9 to 12 s each on 16 vCPUs (AMD EPYC).", "structure search with the learned potential PET-MAD and D3 (140 atoms): 534 s on 16 vCPUs (AMD EPYC)."]}